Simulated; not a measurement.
{"material": "Cmcm Gd₃NbO₇(100) on Cmcm Ta₃N₅(001)", "family": "junctions of semiconductors and insulators", "design": {"substrate": "Ta3N5", "film": "Gd3NbO7", "fit": 1}, "method": "One abrupt interface between two stoichiometric slabs in vacuum, at 0 K, with the film strained to the substrate. Indices are on the axes of each space group's standard setting. Each crystal was relaxed beforehand in r²SCAN+rVV10 in VASP. The learned potential PET-MAD ranked its faces and endings, and with D3 chose the arrangement, and but for magnetic metals and some other magnets set the film's thinning and inner displacements and each slab's far face, which DFT holds as they are. r²SCAN+rVV10 in our DFT code (PAW, 480 eV, dipole correction) relaxed up to 6 Å on each side of the interface, and the same atoms of each slab alone, for up to three pairs of endings. The values are those of the pair with the highest work of separation less the cost of its two cuts, which is the potential's less what the bare slabs gain in DFT. Band edges are those of the unstrained bulk crystals in HSE06, plus any spin–orbit shift from r²SCAN in VASP, lined up by the atoms' potentials in each slab's middle, and followed to the interface along any field there.", "check_against_measurements": {"summary": "The valence offsets were compared with published measurements on 103 pairs, whatever face was measured, and the conduction offsets on 40, many of them derived from measured gaps. They were 0.91 and 0.93 eV off (root mean square). Half of the valence offsets were within 0.38 eV, but 19 missed by over 1 eV, and the worst by 3.9 eV. Sorted afterwards, those with a face that is said to be made neutral by a partly filled plane, or with a warning of a field, did no better than predicting no change, and those with a gap of over 6 eV were about 1.2 eV off. The work and the dipole are unchecked. About a fifth of the library was added after this comparison: most of its magnets, ordered alloys and semimetals, every crystal of over 24 atoms, and those with Pr, Nd or a noble gas.", "properties": {"valence offset": {"bar": "missed, with a mean error in a change of 0.92 eV, against a bar of 0.35 and 1.76 for predicting no change", "least_change_taken_as_resolved": "0.95 eV"}, "conduction offset": {"bar": "missed, with a mean error in a change of 0.70 eV, against a bar of 0.35 and 1.42 for predicting no change", "least_change_taken_as_resolved": "0.95 eV"}}}, "known_limit": "Where our DFT code holds a lanthanide's 4f shell in the core, it uses pslibrary's PAW files with an added f projector. That projector was set by agreement with VASP, so a repeat in VASP isn't wholly independent. Our DFT code often warns that a k-mesh, which is shifted off Γ, lacks the crystal's symmetry. For 107 bulk crystals with that warning, the HSE06 gaps were within 0.1 eV of VASP's. Its effect on the slabs is untested.", "warnings": ["The 4f electrons of Gd are held in the core, as for a trivalent atom, by pslibrary's PAW files with an added f projector that was set by agreement with VASP.", "Nothing tests how far the two crystals would react in time, or whether this interface could be grown. Other faces, endings or oxygen contents can give very different values."], "caution": "Some of these results are doubtful; see the notes after them.", "substrate": {"formula": "Ta3N5", "space_group": "Cmcm", "lattice_lengths_A": [3.874, 10.24, 10.272], "face": "(001)", "cells_in_the_ending": 1, "outer_planes_before_relaxing": "TaN, N at 0.6 Å, TaN at 2.0 Å", "on_the_relaxed_bare_face": "each element's outermost atom lies at a depth of 0.0 Å for N and 0.2 Å for Ta", "hse06_gap_eV": 2.24, "r2scan_rvv10_gap_without_spin_orbit_coupling_eV": 1.58, "spin_orbit_coupling_included": true, "bare_ionisation_energy_eV": 5.39, "bare_electron_affinity_eV": 3.15}, "film": {"formula": "Gd3NbO7", "space_group": "Cmcm", "lattice_lengths_A": [7.429, 10.543, 7.512], "face": "(100)", "cells_in_the_ending": 1, "outer_planes_before_relaxing": "Gd₂O₄, Gd₂Nb₂O₆ at 1.7 Å (the cut goes through a plane of Gd₄O₄, and leaves it partly filled, with Gd₂O₄)", "on_the_relaxed_bare_face": "each element's outermost atom lies at a depth of 0.0 Å for Gd, 0.3 Å for O and 1.6 Å for Nb", "note": "The lattice lengths are the unstrained crystal's, and the bare levels the strained film's.", "hse06_gap_eV": 4.26, "r2scan_rvv10_gap_without_spin_orbit_coupling_eV": 3.24, "spin_orbit_coupling_included": true, "bare_ionisation_energy_eV": 4.55, "bare_electron_affinity_eV": 0.29}, "fit": "1 cell of Gd₃NbO₇(100) on 4 of Ta₃N₅(001), with [001] along [100], in 79.3 Å² and 270 atoms; the film is strained by +3.1% and −2.9% in the plane and −0.1% along its normal", "values": {"valence_offset_eV": -1.66, "conduction_offset_eV": 0.36, "work_of_separation_J_per_m2": 2.31, "shortest_distance_across_A": 2.01, "interface_dipole_eV": -2.5, "alignment": "straddling (type I), with the lower conduction edge in Ta₃N₅ and the higher valence edge in Ta₃N₅"}, "standard_errors": {"work_of_separation_J_per_m2": 0.02, "valence_offset_eV": 0.07, "conduction_offset_eV": 0.07, "interface_dipole_eV": 0.51, "shortest_distance_across_A": 0.03}, "definitions": {"valence_offset_eV": "The film's valence edge less the substrate's.", "conduction_offset_eV": "The film's conduction edge less the substrate's.", "work_of_separation_J_per_m2": "The energy to part the interface into two relaxed slabs, with the film still strained.", "shortest_distance_across_A": "The shortest distance between an atom of the substrate and one of the film.", "interface_dipole_eV": "How far joining raises the film's levels against the substrate's, from where a common vacuum level puts them.", "standard_errors": "Rough allowances for tied endings, a field in a slab, charge in r²SCAN's bands or a semimetal's gap on the k-mesh. They aren't statistical, and leave out the method's own error."}, "search": ["the learned potential PET-MAD, with D3's dispersion, relaxed 40 placings of 3 pairs of endings, and has a work of separation of 2.37 J/m² for this one", "Ta₃N₅ ends, before relaxing and in one cell of its face, in TaN, N at 0.6 Å, TaN at 2.0 Å", "Gd₃NbO₇ ends, before relaxing and in one cell of its face, in Gd₂O₄, Gd₂Nb₂O₆ at 1.7 Å (the cut goes through a plane of Gd₄O₄, and leaves it partly filled, with Gd₂O₄)", "the potential has no spin, and was given Y in place of Gd"], "other_endings": ["in the same DFT with Gd₃NbO₇ ending in O, Gd₂O₃ at 0.7 Å, Gd₂Nb₂O₆ at 2.3 Å (the cut goes through a plane of Gd₂O₄, and leaves it partly filled, with O), which ranks 0.06 J/m² behind: valence offset −1.53 eV, conduction offset +0.49 eV, dipole −1.48 eV and work of separation 2.26 J/m², with a bare ionisation energy of 5.44 eV for Gd₃NbO₇ and O–Ta nearest across (its joined cell's furthest atom, of O, moved 2.50 Å; less sure, for a rearranged joined cell, a rearranged bare slab and the start of a reaction or of mixing)", "in the same DFT with Gd₃NbO₇ ending in Gd₂, O₄ at 0.5 Å, Gd₂Nb₂O₆ at 2.0 Å (the cut goes through a plane of Gd₄O₄, and leaves it partly filled, with Gd₂), which ranks 0.35 J/m² behind: valence offset −1.88 eV, conduction offset +0.15 eV, dipole −1.92 eV and work of separation 2.06 J/m², with a bare ionisation energy of 5.35 eV for Gd₃NbO₇ and O–Ta nearest across (its joined cell's furthest atom, of Gd, moved 0.73 Å; less sure, for a rearranged bare slab)", "another pair of endings ties with the first, in this ranking or in the potential's alone, so its values could have come first"], "bonding": "shortest distance across 2.01 Å (O–Ta, the film's atom first); contacts within 1.17 times their covalent radii and 0.7 Å of both atoms' shortest: O–Ta 7.6 per nm² at 2.01–2.46 Å, Gd–N 12.6 per nm² at 2.24–3.03 Å", "structure": {"cell_A": [[-7.748, 0.0, 0.0], [0.0, -10.24, 0.0], [0.0, 0.0, 57.6]], "symbols": "Ta N N Ta N N N Ta Ta N N Ta N N N Ta Ta N N Ta N N N Ta Ta N N Ta N N N Ta Ta N N Ta N N N Ta Ta N N Ta N N N Ta Ta N N Ta N N N Ta Ta N N Ta N N N Ta Ta N N Ta N N N Ta Ta N N Ta N N N Ta Ta N N Ta N N N Ta Ta N N Ta N N N Ta Ta N N Ta N N N Ta Ta N N Ta N N N Ta Ta N N Ta N N N Ta Ta N N Ta N N N Ta Ta N N Ta N N N Ta Ta N N Ta N N N Ta Ta N N Ta N N N Ta Ta N N Ta N N N Ta Gd Gd O O O O Gd Gd Nb Nb O O O O O O O O O O Gd Gd Gd Gd O O O O Gd Gd Nb Nb O O O O O O O O O O Gd Gd Gd Gd O O O O Gd Gd Nb Nb O O O O O O O O O O Gd Gd Gd Gd O O O O Gd Gd Nb Nb O O O O O O O O O O Gd Gd Gd Gd O O O O Gd Gd Nb Nb O O O O O O O O O O Gd Gd", "substrate_atoms": 160, "positions_from_the_learned_potential_A": [[-1.94, -3.66, 7.32], [-3.88, -3.1, 7.06], [-3.88, -0.3, 7.78], [-3.87, -1.88, 8.88], [-1.94, -2.61, 8.99], [-3.87, -0.46, 10.39], [-3.87, -3.13, 10.8], [-1.93, -3.74, 10.99], [-3.87, -1.37, 12.21], [-1.94, -1.96, 12.35], [-1.94, -4.64, 12.81], [-1.94, -3.1, 14.16], [-3.87, -2.43, 14.16], [-1.94, -4.64, 15.5], [-1.94, -1.96, 15.97], [-3.87, -1.37, 16.11], [-1.94, -3.75, 17.34], [-3.87, -3.16, 17.48], [-3.87, -0.48, 17.95], [-3.87, -2.02, 19.29], [-1.94, -2.69, 19.29], [-3.87, -0.48, 20.64], [-3.87, -3.16, 21.1], [-1.94, -3.75, 21.24], [-3.87, -1.37, 22.48], [-1.94, -1.96, 22.62], [-1.94, -4.64, 23.08], [-1.94, -3.1, 24.43], [-3.87, -2.43, 24.43], [-1.94, -4.64, 25.77], [-1.94, -1.96, 26.24], [-3.87, -1.37, 26.38], [-1.93, -3.77, 27.61], [-3.86, -3.15, 27.81], [-3.87, -0.49, 28.21], [-3.84, -1.94, 29.67], [-1.94, -2.58, 29.86], [-3.85, -0.42, 30.81], [-3.82, -3.15, 31.81], [-1.93, -4.04, 31.76], [-0.0, -8.78, 7.32], [-1.94, -8.22, 7.06], [-1.94, -5.42, 7.78], [-1.94, -7.0, 8.88], [-0.0, -7.73, 8.99], [-1.94, -5.58, 10.39], [-1.94, -8.25, 10.8], [-7.75, -8.86, 10.99], [-1.94, -6.49, 12.21], [0.0, -7.08, 12.35], [-7.75, -9.76, 12.81], [-7.75, -8.22, 14.16], [-1.94, -7.55, 14.16], [-7.75, -9.76, 15.5], [0.0, -7.08, 15.97], [-1.94, -6.49, 16.11], [-0.0, -8.87, 17.34], [-1.94, -8.28, 17.48], [-1.94, -5.6, 17.95], [-1.94, -7.14, 19.29], [0.0, -7.81, 19.29], [-1.94, -5.6, 20.64], [-1.94, -8.28, 21.1], [-0.0, -8.87, 21.24], [-1.94, -6.49, 22.48], [0.0, -7.08, 22.62], [-7.75, -9.76, 23.08], [-7.75, -8.22, 24.43], [-1.94, -7.55, 24.43], [-7.75, -9.76, 25.77], [0.0, -7.08, 26.24], [-1.94, -6.49, 26.38], [-0.02, -8.88, 27.61], [-1.94, -8.3, 27.73], [-1.93, -5.6, 28.19], [-1.93, -7.11, 29.65], [-7.74, -7.74, 29.52], [-1.93, -5.63, 30.89], [-1.94, -8.56, 31.14], [-7.74, -8.83, 31.35], [-5.81, -3.66, 7.32], [-0.0, -3.1, 7.06], [-0.0, -0.3, 7.78], [-0.0, -1.88, 8.88], [-5.81, -2.61, 8.99], [-7.75, -0.46, 10.39], [-0.0, -3.13, 10.8], [-5.81, -3.74, 10.99], [0.0, -1.37, 12.21], [-5.81, -1.96, 12.35], [-5.81, -4.64, 12.81], [-5.81, -3.1, 14.16], [0.0, -2.43, 14.16], [-5.81, -4.64, 15.5], [-5.81, -1.96, 15.97], [0.0, -1.37, 16.11], [-5.81, -3.75, 17.34], [0.0, -3.16, 17.48], [-0.0, -0.48, 17.95], [-0.0, -2.02, 19.29], [-5.81, -2.69, 19.29], [-0.0, -0.48, 20.64], [0.0, -3.16, 21.1], [-5.81, -3.75, 21.24], [0.0, -1.37, 22.48], [-5.81, -1.96, 22.62], [-5.81, -4.64, 23.08], [-5.81, -3.1, 24.43], [0.0, -2.43, 24.43], [-5.81, -4.64, 25.77], [-5.81, -1.96, 26.24], [0.0, -1.37, 26.38], [-5.81, -3.71, 27.61], [-0.02, -3.15, 27.81], [-7.73, -0.49, 28.21], [-0.03, -1.95, 29.67], [-5.81, -2.67, 29.7], [-0.02, -0.41, 30.8], [-0.05, -3.14, 31.8], [-5.8, -3.66, 31.47], [-3.88, -8.78, 7.32], [-5.81, -8.22, 7.06], [-5.81, -5.42, 7.78], [-5.81, -7.0, 8.88], [-3.87, -7.73, 8.99], [-5.81, -5.58, 10.39], [-5.81, -8.25, 10.8], [-3.87, -8.86, 10.99], [-5.81, -6.49, 12.21], [-3.87, -7.08, 12.35], [-3.87, -9.76, 12.81], [-3.87, -8.22, 14.16], [-5.81, -7.55, 14.16], [-3.87, -9.76, 15.5], [-3.87, -7.08, 15.97], [-5.81, -6.49, 16.11], [-3.87, -8.87, 17.34], [-5.81, -8.28, 17.48], [-5.81, -5.6, 17.95], [-5.81, -7.14, 19.29], [-3.87, -7.81, 19.29], [-5.81, -5.6, 20.64], [-5.81, -8.28, 21.1], [-3.87, -8.87, 21.24], [-5.81, -6.49, 22.48], [-3.87, -7.08, 22.62], [-3.87, -9.76, 23.08], [-3.87, -8.22, 24.43], [-5.81, -7.55, 24.43], [-3.87, -9.76, 25.77], [-3.87, -7.08, 26.24], [-5.81, -6.49, 26.38], [-3.85, -8.88, 27.61], [-5.81, -8.25, 27.75], [-5.8, -5.56, 28.18], [-5.81, -7.06, 29.51], [-3.88, -7.75, 29.52], [-5.81, -5.38, 30.77], [-5.81, -8.25, 31.25], [-3.89, -8.83, 31.36], [-5.81, -6.18, 50.54], [-1.94, -0.0, 50.54], [-0.09, -6.83, 50.28], [-3.78, -6.82, 50.27], [-7.66, -9.6, 50.29], [-3.96, -9.58, 50.3], [-3.87, -3.09, 48.56], [-7.74, -3.1, 48.56], [-3.86, -8.21, 48.99], [-7.74, -8.22, 48.99], [-1.94, -1.55, 49.2], [-5.81, -4.64, 49.2], [-1.93, -8.76, 48.87], [-5.8, -7.67, 48.88], [-1.93, -4.18, 48.66], [-5.8, -2.0, 48.66], [-7.57, -9.5, 47.4], [-4.05, -9.5, 47.41], [-0.17, -6.94, 47.4], [-3.7, -6.94, 47.39], [-1.93, -0.28, 47.2], [-5.81, -5.91, 47.2], [-5.8, -0.58, 47.04], [-1.93, -5.61, 47.04], [-0.34, -1.84, 46.71], [-3.52, -1.83, 46.71], [-7.39, -4.35, 46.7], [-4.22, -4.35, 46.71], [-3.87, -8.22, 45.23], [-7.74, -8.21, 45.23], [-3.87, -3.09, 45.23], [-7.74, -3.09, 45.23], [-1.93, -6.84, 45.23], [-5.81, -9.59, 45.23], [-1.93, -3.75, 45.23], [-5.81, -2.44, 45.23], [-1.93, -9.55, 45.23], [-5.81, -6.88, 45.23], [-7.5, -4.37, 43.77], [-4.12, -4.37, 43.77], [-0.24, -1.81, 43.76], [-3.62, -1.81, 43.77], [-1.93, -5.47, 43.51], [-5.81, -0.72, 43.51], [-5.81, -5.84, 43.25], [-1.93, -0.35, 43.25], [-0.24, -6.93, 42.99], [-3.63, -6.93, 42.99], [-7.5, -9.49, 42.99], [-4.11, -9.5, 42.99], [-3.87, -3.1, 41.52], [-7.74, -3.09, 41.52], [-3.87, -8.21, 41.52], [-7.74, -8.21, 41.52], [-1.93, -1.72, 41.52], [-5.81, -4.47, 41.52], [-1.93, -8.87, 41.52], [-5.81, -7.56, 41.52], [-1.93, -4.43, 41.52], [-5.81, -1.76, 41.52], [-7.5, -9.49, 40.06], [-4.12, -9.49, 40.05], [-0.24, -6.93, 40.05], [-3.62, -6.93, 40.06], [-1.93, -0.35, 39.8], [-5.81, -5.84, 39.8], [-5.81, -0.72, 39.53], [-1.93, -5.47, 39.53], [-0.24, -1.81, 39.28], [-3.63, -1.81, 39.28], [-7.5, -4.37, 39.28], [-4.11, -4.38, 39.28], [-3.86, -8.22, 37.95], [-7.74, -8.22, 37.94], [-3.73, -3.1, 37.83], [-7.64, -3.06, 37.83], [-1.95, -6.77, 37.79], [-5.81, -9.55, 37.93], [-1.91, -3.82, 37.76], [-5.79, -2.41, 37.82], [-1.93, -9.53, 37.88], [-5.79, -6.83, 37.85], [-7.46, -4.27, 36.23], [-4.18, -4.25, 36.25], [-0.32, -1.79, 36.43], [-3.57, -1.76, 36.42], [-1.9, -5.55, 36.02], [-5.78, -0.66, 36.18], [-5.8, -5.8, 35.97], [-1.93, -0.32, 35.87], [-0.09, -6.81, 35.8], [-3.75, -6.76, 35.75], [-7.53, -9.52, 35.9], [-4.07, -9.49, 35.91], [-3.93, -2.97, 34.29], [-7.69, -2.96, 34.29], [-3.8, -8.23, 34.46], [-0.04, -8.25, 34.47], [-1.94, -1.76, 34.1], [-5.81, -4.44, 33.57], [-1.92, -8.38, 34.88], [-5.8, -7.79, 34.53], [-1.92, -4.42, 33.74], [-5.81, -1.87, 34.41], [-0.31, -9.74, 33.21], [-3.55, -9.73, 33.21], [-0.08, -7.23, 32.83], [-3.78, -7.22, 32.81], [-1.94, -0.82, 32.14], [-5.81, -6.45, 32.68]], "relaxed_positions_A": [[-1.94, -3.66, 7.32], [-3.88, -3.1, 7.06], [-3.88, -0.3, 7.78], [-3.87, -1.88, 8.88], [-1.94, -2.61, 8.99], [-3.87, -0.46, 10.39], [-3.87, -3.13, 10.8], [-1.93, -3.74, 10.99], [-3.87, -1.37, 12.21], [-1.94, -1.96, 12.35], [-1.94, -4.64, 12.81], [-1.94, -3.1, 14.16], [-3.87, -2.43, 14.16], [-1.94, -4.64, 15.5], [-1.94, -1.96, 15.97], [-3.87, -1.37, 16.11], [-1.94, -3.75, 17.34], [-3.87, -3.16, 17.48], [-3.87, -0.48, 17.95], [-3.87, -2.02, 19.29], [-1.94, -2.69, 19.29], [-3.87, -0.48, 20.64], [-3.87, -3.16, 21.1], [-1.94, -3.75, 21.24], [-3.87, -1.37, 22.48], [-1.94, -1.96, 22.62], [-1.94, -4.64, 23.08], [-1.94, -3.1, 24.43], [-3.87, -2.43, 24.43], [-1.94, -4.64, 25.77], [-1.94, -1.96, 26.24], [-3.87, -1.37, 26.38], [-1.94, -3.77, 27.59], [-3.86, -3.16, 27.82], [-3.87, -0.49, 28.2], [-3.84, -1.9, 29.66], [-1.94, -2.58, 29.92], [-3.86, -0.42, 30.84], [-3.84, -3.2, 31.88], [-1.94, -4.05, 31.8], [-0.0, -8.78, 7.32], [-1.94, -8.22, 7.06], [-1.94, -5.42, 7.78], [-1.94, -7.0, 8.88], [-0.0, -7.73, 8.99], [-1.94, -5.58, 10.39], [-1.94, -8.25, 10.8], [-7.75, -8.86, 10.99], [-1.94, -6.49, 12.21], [0.0, -7.08, 12.35], [-7.75, -9.76, 12.81], [-7.75, -8.22, 14.16], [-1.94, -7.55, 14.16], [-7.75, -9.76, 15.5], [0.0, -7.08, 15.97], [-1.94, -6.49, 16.11], [0.0, -8.87, 17.34], [-1.94, -8.28, 17.48], [-1.94, -5.6, 17.95], [-1.94, -7.14, 19.29], [0.0, -7.81, 19.29], [-1.94, -5.6, 20.64], [-1.94, -8.28, 21.1], [0.0, -8.87, 21.24], [-1.94, -6.49, 22.48], [0.0, -7.08, 22.62], [-7.75, -9.76, 23.08], [-7.75, -8.22, 24.43], [-1.94, -7.55, 24.43], [-7.75, -9.76, 25.77], [0.0, -7.08, 26.24], [-1.94, -6.49, 26.38], [-0.01, -8.86, 27.61], [-1.94, -8.3, 27.73], [-1.94, -5.6, 28.19], [-1.94, -7.09, 29.65], [-7.73, -7.75, 29.53], [-1.94, -5.64, 30.91], [-1.94, -8.54, 31.16], [-7.74, -8.82, 31.37], [-5.81, -3.66, 7.32], [-0.0, -3.1, 7.06], [-0.0, -0.3, 7.78], [-0.0, -1.88, 8.88], [-5.81, -2.61, 8.99], [-7.75, -0.46, 10.39], [-0.0, -3.13, 10.8], [-5.81, -3.74, 10.99], [0.0, -1.37, 12.21], [-5.81, -1.96, 12.35], [-5.81, -4.64, 12.81], [-5.81, -3.1, 14.16], [0.0, -2.43, 14.16], [-5.81, -4.64, 15.5], [-5.81, -1.96, 15.97], [0.0, -1.37, 16.11], [-5.81, -3.75, 17.34], [0.0, -3.16, 17.48], [0.0, -0.48, 17.95], [0.0, -2.02, 19.29], [-5.81, -2.69, 19.29], [0.0, -0.48, 20.64], [0.0, -3.16, 21.1], [-5.81, -3.75, 21.24], [0.0, -1.37, 22.48], [-5.81, -1.96, 22.62], [-5.81, -4.64, 23.08], [-5.81, -3.1, 24.43], [0.0, -2.43, 24.43], [-5.81, -4.64, 25.77], [-5.81, -1.96, 26.24], [0.0, -1.37, 26.38], [-5.81, -3.71, 27.59], [-0.02, -3.16, 27.82], [-7.75, -0.49, 28.2], [-0.03, -1.91, 29.66], [-5.81, -2.64, 29.71], [-0.02, -0.42, 30.84], [-0.03, -3.2, 31.87], [-5.81, -3.63, 31.45], [-3.88, -8.78, 7.32], [-5.81, -8.22, 7.06], [-5.81, -5.42, 7.78], [-5.81, -7.0, 8.88], [-3.87, -7.73, 8.99], [-5.81, -5.58, 10.39], [-5.81, -8.25, 10.8], [-3.87, -8.86, 10.99], [-5.81, -6.49, 12.21], [-3.87, -7.08, 12.35], [-3.87, -9.76, 12.81], [-3.87, -8.22, 14.16], [-5.81, -7.55, 14.16], [-3.87, -9.76, 15.5], [-3.87, -7.08, 15.97], [-5.81, -6.49, 16.11], [-3.87, -8.87, 17.34], [-5.81, -8.28, 17.48], [-5.81, -5.6, 17.95], [-5.81, -7.14, 19.29], [-3.87, -7.81, 19.29], [-5.81, -5.6, 20.64], [-5.81, -8.28, 21.1], [-3.87, -8.87, 21.24], [-5.81, -6.49, 22.48], [-3.87, -7.08, 22.62], [-3.87, -9.76, 23.08], [-3.87, -8.22, 24.43], [-5.81, -7.55, 24.43], [-3.87, -9.76, 25.77], [-3.87, -7.08, 26.24], [-5.81, -6.49, 26.38], [-3.86, -8.86, 27.61], [-5.81, -8.25, 27.75], [-5.81, -5.56, 28.18], [-5.81, -7.04, 29.52], [-3.89, -7.75, 29.53], [-5.81, -5.36, 30.77], [-5.81, -8.23, 31.27], [-3.89, -8.82, 31.37], [-5.81, -6.19, 50.69], [-1.94, -0.01, 50.69], [-0.09, -6.84, 50.43], [-3.78, -6.82, 50.42], [-7.66, -9.6, 50.43], [-3.96, -9.59, 50.44], [-3.87, -3.1, 48.7], [-7.74, -3.1, 48.7], [-3.87, -8.22, 49.14], [-7.74, -8.22, 49.14], [-1.95, -1.55, 49.35], [-5.82, -4.65, 49.34], [-1.93, -8.77, 49.02], [-5.81, -7.68, 49.02], [-1.93, -4.19, 48.81], [-5.81, -2.01, 48.81], [-7.57, -9.5, 47.55], [-4.05, -9.5, 47.55], [-0.17, -6.95, 47.54], [-3.7, -6.95, 47.54], [-1.94, -0.28, 47.34], [-5.81, -5.92, 47.34], [-5.81, -0.59, 47.18], [-1.94, -5.62, 47.18], [-0.35, -1.84, 46.85], [-3.53, -1.84, 46.85], [-7.4, -4.36, 46.85], [-4.22, -4.36, 46.85], [-3.87, -8.22, 45.38], [-7.75, -8.22, 45.38], [-3.87, -3.1, 45.38], [-7.75, -3.1, 45.38], [-1.94, -6.84, 45.38], [-5.81, -9.6, 45.38], [-1.94, -3.75, 45.38], [-5.81, -2.45, 45.38], [-1.94, -9.55, 45.38], [-5.81, -6.89, 45.38], [-7.5, -4.38, 43.91], [-4.12, -4.38, 43.91], [-0.24, -1.82, 43.91], [-3.63, -1.82, 43.91], [-1.94, -5.47, 43.65], [-5.81, -0.73, 43.65], [-5.81, -5.85, 43.39], [-1.94, -0.35, 43.39], [-0.24, -6.94, 43.13], [-3.63, -6.94, 43.13], [-7.5, -9.5, 43.14], [-4.12, -9.5, 43.13], [-3.87, -3.1, 41.67], [-7.75, -3.1, 41.67], [-3.87, -8.22, 41.67], [-7.75, -8.22, 41.67], [-1.94, -1.72, 41.67], [-5.81, -4.48, 41.67], [-1.94, -8.87, 41.67], [-5.81, -7.57, 41.67], [-1.94, -4.43, 41.67], [-5.81, -1.77, 41.67], [-7.5, -9.5, 40.2], [-4.12, -9.5, 40.2], [-0.24, -6.94, 40.2], [-3.63, -6.94, 40.2], [-1.94, -0.35, 39.94], [-5.81, -5.85, 39.94], [-5.81, -0.73, 39.68], [-1.94, -5.47, 39.68], [-0.24, -1.82, 39.42], [-3.63, -1.82, 39.42], [-7.5, -4.38, 39.42], [-4.12, -4.38, 39.42], [-3.87, -8.22, 37.99], [-7.75, -8.21, 37.99], [-3.9, -3.08, 37.96], [-7.81, -3.1, 37.96], [-1.94, -6.78, 37.89], [-5.81, -9.54, 38.04], [-1.94, -3.79, 37.91], [-5.81, -2.47, 37.95], [-1.94, -9.54, 37.98], [-5.81, -6.82, 37.94], [-7.49, -4.29, 36.37], [-4.13, -4.29, 36.37], [-0.28, -1.79, 36.54], [-3.58, -1.79, 36.55], [-1.94, -5.53, 36.1], [-5.82, -0.69, 36.28], [-5.81, -5.81, 36.02], [-1.94, -0.33, 35.94], [-0.11, -6.83, 35.85], [-3.76, -6.83, 35.84], [-7.55, -9.52, 35.97], [-4.07, -9.52, 35.98], [-3.94, -3.01, 34.36], [-7.67, -3.01, 34.36], [-3.83, -8.27, 34.51], [-0.06, -8.27, 34.51], [-1.93, -1.81, 34.18], [-5.81, -4.48, 33.77], [-1.94, -8.41, 34.92], [-5.81, -7.84, 34.58], [-1.94, -4.47, 33.77], [-5.81, -1.85, 34.43], [-0.31, -9.75, 33.24], [-3.57, -9.75, 33.24], [-0.09, -7.25, 32.87], [-3.78, -7.26, 32.87], [-1.94, -0.85, 32.19], [-5.81, -6.43, 32.74]], "largest_force_eV_per_A": 0.061}, "notes_on_the_results": {"warnings": ["Gd₃NbO₇'s bare levels, and so the dipole, are those of its partly filled plane, and may be far from a real surface's. So may the line-up, where the crystals hardly bond."]}, "run_times": ["structure search with the learned potential PET-MAD and D3 (270 atoms): 842 s on 16 vCPUs (AMD EPYC).", "r²SCAN+rVV10 potentials and edges of a bulk crystal in our DFT code (16 atoms): 6 s on 16 vCPUs (AMD EPYC).", "HSE06 band edges of a bulk crystal in our DFT code (16 atoms): 13 s on 16 vCPUs (AMD EPYC).", "r²SCAN+rVV10 potentials and edges of a bulk crystal in our DFT code (22 atoms): 8 s on 16 vCPUs (AMD EPYC).", "HSE06 band edges of a bulk crystal in our DFT code (22 atoms): 48 s on 60 vCPUs (AMD EPYC).", "r²SCAN+rVV10 relaxation of a slab in our DFT code, 7 runs (110 to 270 atoms): 214 to 3,724 s each on 16 vCPUs (AMD EPYC).", "r²SCAN+rVV10 single point of a slab in our DFT code, 6 runs (110 to 270 atoms): 264 to 4,351 s each on 16 vCPUs (AMD EPYC, Intel Xeon).", "r²SCAN+rVV10 relaxation of a slab in our DFT code (160 atoms): 113 s on 16 vCPUs (AMD EPYC).", "r²SCAN+rVV10 single point of a slab in our DFT code (160 atoms): 105 s on 16 vCPUs (Intel Xeon)."]}